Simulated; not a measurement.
{"formula": "Rb2LiGdF6", "space_group": "Fm-3m", "property": "effective masses", "method": {"name": "r²SCAN without spin–orbit coupling or phonons, as the bare bands' conductivity masses, averaged over each edge's carriers at 300 K", "program": "The DFT code and BoltzTraP2 26.3.1"}, "notes": ["The distance to the next band is the least at one k-point, among the states within 0.1 eV of the edge.", "A density-of-states mass is that of one band with both spins which would hold as many carriers.", "Spin–orbit coupling on its heavy atoms can change the masses markedly.", "The moments are held in their order, which a real crystal may have lost at 300 K. Another order, even of nearly the same energy, can halve or double a heavy mass.", "Values are capped at 50 mₑ. A heavier mass is only rough, and the interpolation's noise can make it far too light.", "Coordinates of k are in the reciprocal axes of the conventional cell.", "The remaining notes are on the crystal's structure and ground state.", "The gap of a halide in r²SCAN is typically 25 to 35% too narrow, by our tests.", "r²SCAN can choose the wrong magnetic order, or give one to a crystal that really has none."], "caution": "Some of these results are doubtful; see the notes after them.", "values": {"electron_mass_mₑ": "over 50", "electron_density_of_states_mass_mₑ": 36, "effective_density_of_conduction_states_at_300_K_per_cm3": 5.3e+21, "conduction_bottom_at": "Γ", "distance_to_the_next_conduction_band_of_its_spin_eV": 0.15, "distance_to_the_conduction_bottom_of_the_other_spin_eV": 0.91, "hole_mass_mₑ": 8.8, "hole_density_of_states_mass_mₑ": 21, "effective_density_of_valence_states_at_300_K_per_cm3": 2.4e+21, "valence_top_at": "near k = (0.33, 0.33, 0)", "distance_to_the_next_valence_band_of_its_spin_eV": 0.0, "distance_to_the_valence_top_of_the_other_spin_eV": 0.72}, "structure": {"cell": {"a": 8.593}, "sites": [["Rb", "8c", 0.25, 0.25, 0.25], ["Li", "4a", 0, 0, 0], ["Gd", "4b", 0.5, 0.5, 0.5], ["F", "24e", 0.243, 0, 0]], "relaxed_in": "r²SCAN", "starting_structure": "a guess, made by putting other elements into another crystal's structure, and relaxing or resizing it with learned potentials"}, "ground_state": {"method": "r²SCAN", "program": "dft", "energy_above_hull_meV_per_atom": 47, "magnetic_order": "ferromagnetic", "kind_of_order_is_decided_in_this_method": false}, "notes_on_the_results": {"notes": ["Electrons, whose edge lies at Γ: 5900 mₑ in all directions. Their density-of-states mass, that of one band with both spins which would hold as many carriers as all their valleys do, is 35.6 mₑ. At the edge's own wavevector, the next band of its spin lies 0.16 eV higher. Among the states within 0.1 eV of the edge, that vertical distance falls to about 0.15 eV. The other spin's edge lies about 0.91 eV higher.", "HSE06 puts the conduction bottom in the other spin, so the electrons' masses may differ from these.", "The conduction bottom is probably gadolinium's empty 4f level, as it chiefly was in 161 of the 162 similar crystals with such heavy electrons whose edges we analysed. The electrons' masses then depend strongly on where that level falls, and in one repeat a second code's was nearly three times as heavy.", "The remaining notes are on the crystal's structure and ground state.", "The magnetic order is undecided, since the lowest states are too close to rank with confidence."], "on_the_method": {"known_error": "We have no test on magnets or on bands as narrow as its electrons' and holes', whose masses depend strongly on the functional, and whose real carriers often hop as small polarons."}}, "run_times": {"this_property": ["r²SCAN single point with band energies, 3 runs (10 atoms, 6×6×6 k-mesh, spin-polarised): from 13 s (bands at 1 k-point) to 16 s (bands at 20 k-points) on 4 vCPUs (Intel Xeon), summing to 44 s.", "r²SCAN single point with band energies, 3 runs (10 atoms, 6×6×6 k-mesh, spin-polarised): from 8 s to 11 s (both of those: bands at 320 k-points) on 16 vCPUs, summing to 28 s.", "BoltzTraP2, band interpolation and Boltzmann transport (10 atoms, 13 bands, 158 irreducible k-points): 9 s on 4 vCPUs (AMD EPYC).", "Together these used 11 vCPU-minutes."]}}